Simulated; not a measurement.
{"property": "ideal tensile strength", "host": "Mo", "host_structure": "bcc", "load": "tension along [1 0 0]", "guest": "P on 1 of 16 Mo sites", "cell": "Mo15P", "series": ["The ideal strength of bcc Mo in tension along [1 0 0], with a guest on 1 of 16 Mo sites", "The ideal strength of bcc Mo in tension along [1 0 0], by its share of P on Mo sites"], "definition": "The crystal is stretched along [1 0 0], which is z, with its atoms and the other five stresses relaxed. The x axis is along [0 1 0]. The guests form an ordered, neutral superlattice, whether or not so much would dissolve. Its planes of guests can set the peak, so a random solution's strength may be quite different. The ideal strength is the first peak of the true stress against the engineering strain, along a path that keeps the cell's periodicity and the symmetry that the load leaves. It is an upper bound for a crystal with no defects, and real ones usually fail far below it.", "method": "r²SCAN, PBEsol and RPBE each relaxed the crystal and followed its own path, in VASP 6.6.1 (a patched build), in a cell of 16 atoms with 432 k-points and Methfessel–Paxton smearing of 0.2 eV. All values are from plane waves to 600 eV and the PAW datasets Mo_sv_GW and P_h. Stresses were corrected for the basis's Pulay stress. An optimiser of ours relaxed whatever the load's symmetry leaves free, until what was left should change the stress by about 1% or 0.02 GPa, though a point, even the peak, can be some 6% high where the crystal is about to give way. The highest point was then nudged, within that symmetry, and relaxed again more tightly. A fall of under 2% or 0.12 GPa isn't counted as a peak. The peak is the highest calculated point, so its strain can be off by half a step, and its stress can be about 2% low. The runs had no spin, and at the highest stress a start from parallel moments found no lower state. With no load, the cell was also relaxed from a shake, which found nothing over 0.015 eV lower. The pure host's path, on its own usual k-mesh, was tested near its highest stress, and further back if it was unstable there. The test took the phonons by finite displacements (Phonopy), at the 32 wavevectors of a supercell of 32 atoms with 216 k-points, and long waves in every direction from the elastic constants under that stress. It misses instabilities at other wavevectors, and any that has healed by that strain. Wavevectors are in the conventional cell's reciprocal vectors. There is no spin–orbit coupling, zero-point motion or temperature.", "known_errors": "Values of this sort haven't been checked against measurements. In a sample of cases, a finer k-mesh with less smearing moved most peaks by under 1%, but several metals' by up to 7%. Where a curve pauses, the mesh can also decide whether that pause counts as the first peak, and so change the value severalfold. Single points in a second code, our DFT code, on the same structures gave most peak stresses within 2%, and all over 1 GPa within 6%. A metal's first slope is less certain than its peak. In tests of a metal with a guest, the finer mesh moved changes from the pure host of under 20% by up to 2 percentage points, so a smaller change means little.", "peak_stress_GPa": {"r2SCAN": 24.9, "PBEsol": 23.9, "RPBE": 21.7}, "agreement": "The methods span 3.2 GPa, or 14% of their mean size.", "strain_at_the_peak_percent": {"r2SCAN": 12.5, "PBEsol": 12.5, "RPBE": 12.5}, "how_the_path_ends": {"r2SCAN, PBEsol and RPBE": "The stress passes through a smooth peak."}, "earlier_instability": "Whether a distortion that the path forbids sets in earlier wasn't tested. In r²SCAN, in the pure host, no tested phonon or long wave is clearly unstable at a strain of 12.5%, where the stress is 100% of its highest.", "pure_host_peak_stress_on_the_same_k_points_GPa": {"r2SCAN": 31.6, "PBEsol": 30.1, "RPBE": 27.4}, "change_from_the_pure_host_percent": {"r2SCAN": -20.9, "PBEsol": -20.7, "RPBE": -20.9}, "agreement_on_the_change": "The methods agree on the sign. They span 0.2 percentage points, or 1% of their mean size.", "unstrained_crystal": {"space_group": "Pm-3m (221)", "conventional_cell_to_which_the_indices_refer_as_a_mean_over_the_supercell": {"r2SCAN": {"a_ang": 3.133}, "PBEsol": {"a_ang": 3.113}, "RPBE": {"a_ang": 3.158}}, "volume_that_the_guest_adds_good_to_about_1_r2SCAN_ang3": -4.5, "structure_r2SCAN": {"cell_ang": [[0.0, 6.265, 0.0], [6.265, 0.0, 0.0], [0.0, 0.0, -6.265]], "atoms_ang": ["Mo 1.562 4.703 -4.703", "Mo 4.703 1.562 -4.703", "Mo 0.000 0.000 -3.133", "Mo 1.562 1.562 -1.562", "Mo 3.133 0.000 0.000", "Mo 0.000 3.133 0.000", "Mo 1.562 1.562 -4.703", "Mo 3.133 3.133 -3.133", "Mo 4.703 1.562 -1.562", "Mo 1.562 4.703 -1.562", "Mo 3.133 3.133 0.000", "Mo 4.703 4.703 -4.703", "Mo 0.000 3.133 -3.133", "Mo 3.133 0.000 -3.133", "Mo 4.703 4.703 -1.562", "P 0.000 0.000 0.000"]}}, "path_r2SCAN": {"columns": ["strain_percent", "stress_GPa", "energy_meV_per_atom", "volume_change_percent", "strain_along_x_percent", "strain_along_y_percent", "the_Mo–Mo_bond_that_stretches_most_ang"], "rows": ["0.0 | -0.02 | 0.0 | 0.0 | 0.0 | 0.0 | 3.14", "1.0 | 3.2 | 1.5 | 0.4 | -0.3 | -0.3 | 3.171", "2.5 | 7.61 | 9.2 | 1.0 | -0.7 | -0.7 | 3.217", "5.0 | 13.9 | 34.8 | 2.0 | -1.4 | -1.4 | 3.296", "7.5 | 19.1 | 73.2 | 2.9 | -2.2 | -2.2 | 3.378", "10.0 | 23.1 | 121.4 | 3.8 | -2.9 | -2.9 | 3.463", "12.5 | 24.9 | 175.8 | 4.3 | -3.7 | -3.7 | 3.554", "15.0 | 24.1 | 230.3 | 4.4 | -4.7 | -4.7 | 3.659"]}, "path_PBEsol_strain_percent_and_stress_GPa": "0.0 0.0; 1.0 3.13; 2.5 7.39; 5.0 13.5; 7.5 18.6; 10.0 22.4; 11.2 23.5; 12.5 23.9; 13.8 23.6; 15.0 22.5", "path_RPBE_strain_percent_and_stress_GPa": "0.0 0.0; 1.0 2.83; 2.5 6.69; 5.0 12.3; 7.5 16.8; 10.0 20.3; 11.2 21.3; 12.5 21.7; 13.8 21.5; 15.0 20.5", "at_the_highest_stress_r2SCAN": {"space_group": "P4/mmm (123)", "stresses_xx_yy_zz_yz_xz_xy_GPa_tension_positive": [0.0, 0.0, 24.9, 0.0, 0.0, 0.0], "bonds_in_the_cell_with_their_lengths_unstrained_and_here_ang": ["4 Mo–Mo: 3.14 to 3.55", "2 Mo–P: 3.13 to 3.52", "6 Mo–Mo: 3.13 to 3.52", "4 Mo–Mo: 3.12 to 3.49", "8 Mo–Mo: 2.72 to 2.79", "8 Mo–Mo: 2.71 to 2.77", "16 Mo–Mo: 2.72 to 2.78", "4 more sets", "12 Mo–Mo: 3.13 to 3.02", "4 Mo–P: 3.13 to 3.02", "8 Mo–Mo: 3.12 to 3.00"], "structure": {"cell_ang": [[0.0, 6.032, 0.0], [6.032, 0.0, 0.0], [0.0, 0.0, -7.048]], "atoms_ang": ["Mo 1.499 4.533 -5.301", "Mo 4.533 1.499 -5.301", "Mo 0.000 0.000 -3.524", "Mo 1.499 1.499 -1.747", "Mo 3.016 0.000 0.000", "Mo 0.000 3.016 0.000", "Mo 1.499 1.499 -5.301", "Mo 3.016 3.016 -3.524", "Mo 4.533 1.499 -1.747", "Mo 1.499 4.533 -1.747", "Mo 3.016 3.016 0.000", "Mo 4.533 4.533 -5.301", "Mo 0.000 3.016 -3.524", "Mo 3.016 0.000 -3.524", "Mo 4.533 4.533 -1.747", "P 0.000 0.000 0.000"]}}, "run_times": ["r²SCAN relaxation of the crystal, in VASP, 2 runs (1 atoms): 29 to 178 s each on 16 vCPUs (AMD EPYC).", "r²SCAN relaxations of the crystal with its guest, in VASP (16 atoms): 2,060 s on 32 vCPUs (Intel Xeon).", "r²SCAN relaxations along the path, in VASP, 3 runs (16 atoms): 1,274 to 1,937 s each on 32 vCPUs (AMD EPYC, Intel Xeon).", "r²SCAN relaxations along the path, in VASP, 2 runs (1 atoms): 404 to 839 s each on 16 vCPUs (AMD EPYC).", "r²SCAN phonons and stiffness of the unstrained crystal, in VASP (32 atoms): 2,504 s on 32 vCPUs (Intel Xeon).", "r²SCAN phonons and stiffness of the strained crystal, in VASP (32 atoms): 2,670 s on 32 vCPUs (Intel Xeon).", "r²SCAN single point at the peak, and a trial of moments, in VASP (16 atoms): 1,489 s on 32 vCPUs (AMD EPYC).", "PBEsol relaxation of the crystal, in VASP (16 atoms): 394 s on 32 vCPUs (Intel Xeon).", "PBEsol relaxations along the path, in VASP, 3 runs (16 atoms): 215 to 1,674 s each on 32 vCPUs (AMD EPYC).", "PBEsol relaxation of the crystal, in VASP (1 atoms): 20 s on 16 vCPUs (AMD EPYC).", "PBEsol relaxations along the path, in VASP (1 atoms): 135 s on 16 vCPUs (AMD EPYC).", "RPBE relaxation of the crystal, in VASP (16 atoms): 381 s on 32 vCPUs (AMD EPYC).", "RPBE relaxations along the path, in VASP, 3 runs (16 atoms): 272 to 1,415 s each on 32 vCPUs (AMD EPYC).", "RPBE relaxation of the crystal, in VASP (1 atoms): 20 s on 16 vCPUs (AMD EPYC).", "RPBE relaxations along the path, in VASP (1 atoms): 184 s on 16 vCPUs (AMD EPYC)."]}